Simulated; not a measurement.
{"formula": "CaLaCu2", "space_group": "P6_3/mmc", "property": "Bader charges", "method": {"name": "r²SCAN, with Bader's analysis of the density", "program": "our DFT code", "known_error": "In our tests on over 100 crystals, our DFT code's and VASP's mean charges of an element differed by 0.01 e in the median, and by about 0.3 e at most, in perchlorates, where our DFT code's match a calculation with all the electrons."}, "notes": ["A Bader charge is not an oxidation state: in a salt it's usually smaller, and in an alloy it also counts how the atoms share the space.", "Our own script averages the atoms' charges, and gives any maximum of the density on a bond between two like atoms of a non-metal or metalloid to those atoms.", "Electrons between the atoms, as in an electride, count as an atom's unless the density has a maximum there."], "caution": "The crystal's structure or ground state is in some doubt; see the notes after the results.", "structure": {"cell": {"a": 5.046, "c": 8.516}, "sites": [["Ca", "2a", 0, 0, 0], ["La", "2c", "1/3", "2/3", 0.25], ["Cu", "4f", "1/3", "2/3", 0.6058]], "relaxed_in": "r²SCAN", "starting_structure": "a guess, made by putting other elements into another crystal's structure, and relaxing or resizing it with learned potentials"}, "values": {"mean_charges_e": {"Ca": 1.22, "La": 1.15, "Cu": -1.19}, "mean_basin_volumes_Å3": {"Ca": 15.8, "La": 26.1, "Cu": 26.0}}, "ground_state": {"method": "r²SCAN", "program": "our DFT code", "energy_above_hull_meV_per_atom": 55, "magnetic_order": "none"}, "notes_on_the_results": {"notes": ["The remaining notes are on the crystal's structure and ground state.", "Another structure of this formula, one built by analogy with a form of LaEuCu₂, in space group P2_1/m, lies 51 meV per atom below the crystal."]}, "run_times": {"this_property": ["Our DFT code, r²SCAN single point with Bader charges (8 atoms, 600 k-points): 33 s on 4 vCPUs (Intel Xeon)."]}}